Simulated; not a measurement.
{"formula": "CaAu2Cl8", "space_group": "C2/c", "property": "Bader charges", "method": {"name": "r²SCAN+rVV10, with Bader's analysis of the density", "program": "our DFT code", "known_error": "In our tests on over 100 crystals, our DFT code's and VASP's mean charges of an element differed by 0.01 e in the median, and by about 0.3 e at most, in perchlorates, where our DFT code's match a calculation with all the electrons."}, "notes": ["Sites are numbered by element in the order of the structure's list, and are given only where an element's atoms differ by 0.05 e or more.", "A Bader charge is not an oxidation state: in a salt it's usually smaller, and in an alloy it also counts how the atoms share the space.", "Our own script averages the atoms' charges, and gives any maximum of the density on a bond between two like atoms of a non-metal or metalloid to those atoms.", "The values leave out spin–orbit coupling.", "The remaining notes are on the crystal's structure and ground state.", "In our tests on compounds of Rh, Ir, Pd, Pt or Au with oxygen or a halogen, the gap in r²SCAN+rVV10 was typically 30 to 50% narrower than HSE06's, which may itself be too wide."], "caution": "The crystal's structure or ground state is in some doubt; see the notes after the results.", "values": {"mean_charges_e": {"Ca": 1.6, "Au": 0.84, "Cl": -0.41}, "charges_of_unlike_sites_e": {"Cl1": -0.42, "Cl2": -0.42, "Cl3": -0.45, "Cl4": -0.35}, "mean_basin_volumes_Å3": {"Ca": 13.2, "Au": 20.0, "Cl": 30.0}}, "structure": {"cell": {"a": 17.189, "b": 7.448, "c": 12.256, "beta": 130.76}, "sites": [["Ca", "4e", 0, 0.2269, 0.25], ["Au", "8f", 0.2489, 0.0871, 0.3638], ["Cl", "8f", 0.1, 0.1893, 0.1465], ["Cl", "8f", 0.1033, 0.48, 0.9209], ["Cl", "8f", 0.1568, -0.0063, 0.4324], ["Cl", "8f", 0.1575, 0.3094, 0.6945]], "relaxed_in": "r²SCAN+rVV10", "starting_structure": "a guess, made by putting other elements into another crystal's structure, and relaxing or resizing it with learned potentials"}, "ground_state": {"method": "r²SCAN+rVV10", "program": "our DFT code", "energy_above_hull_meV_per_atom": 0, "magnetic_order": "none"}, "notes_on_the_results": {"notes": ["The remaining notes are on the crystal's structure and ground state.", "Started from a learned potential's guess instead, DFT relaxes the crystal into another form, with space group C2/c and 25.87 Å³ per atom, which is 12 meV per atom lower, and which the energy above the hull doesn't count."]}, "run_times": {"this_property": ["Our DFT code, r²SCAN+rVV10 single point with Bader charges (22 atoms, 60 k-points): 23 s on 16 vCPUs (Intel Xeon)."]}}